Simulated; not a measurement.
{"material": "amorphous Si₄₅Ta₃₃Al₂₂ oxide", "family": "silicate, aluminate and oxynitride glasses", "design": {"Al": 22, "Mg": 0, "Sr": 0, "La": 0, "Y": 0, "Sc": 0, "Ta": 33, "Ti": 0, "nitrogen": 0}, "nominal_atomic_percent": {"Si": 14.73, "Ta": 10.8, "Al": 7.2, "O": 67.27}, "method": "One small cell of this glass, which a learned potential quenched from the melt. r²SCAN in the DFT code relaxed the atoms without spin, in a cell whose volume the potential had set, and HSE06 was run on the result. A gap lies between a cell's highest filled and lowest empty levels at Γ, so tail and defect states count. The formation energy is from the elements' crystals and O₂ and N₂ molecules, with no correction. The quench is many orders of magnitude faster than any real melt's, and the glass has no hydrogen or pores, so a deposited film may be denser or lighter. This composition may crystallise or unmix when it is really melted.", "check_against_measurements": "None of these values has been checked against measurements.", "atoms_in_the_cell": {"Al": 5, "O": 54, "Si": 12, "Ta": 9}, "shows_crystalline_order": false, "formation_energy_ev_per_atom": -2.946, "r2scan_gap_ev": 3.844, "hse06_gap_ev": 4.987, "relaxation": {"converged": true, "steps": 8, "energy_change_ev": -0.261, "largest_force_left_ev_per_angstrom": 0.052}, "structure_from_the_learned_potential": {"cubic_cell_side_angstrom": 10.748, "positions_angstrom": {"Al": [[5.853, 5.071, 3.366], [4.758, 7.401, 5.005], [6.215, 8.019, 2.553], [4.274, 4.436, 6.132], [1.656, 7.535, 4.541]], "O": [[4.078, 1.463, 3.874], [9.124, 6.088, 1.937], [0.705, 1.752, 2.02], [1.034, 8.151, 2.962], [1.45, 5.856, 4.354], [9.571, 1.178, 10.502], [5.739, 2.515, 0.129], [7.518, 1.777, 8.913], [5.148, 3.84, 2.342], [1.957, 6.042, 9.917], [4.964, 1.924, 8.491], [10.342, 4.315, 3.356], [6.296, 8.091, 4.364], [2.746, 3.643, 6.376], [8.618, 3.427, 1.706], [3.126, 2.943, 0.891], [5.314, 3.178, 5.561], [7.559, 10.464, 0.422], [5.48, 6.917, 9.263], [4.355, 9.998, 8.393], [7.581, 4.784, 3.721], [6.904, 9.687, 8.584], [6.704, 1.309, 4.507], [2.108, 3.451, 3.607], [1.22, 1.043, 4.699], [1.262, 8.275, 6.041], [9.629, 9.812, 8.78], [2.552, 10.618, 2.349], [4.887, 9.041, 2.013], [4.422, 5.185, 7.695], [0.503, 2.438, 6.885], [7.824, 8.603, 2.161], [6.39, 4.211, 9.043], [0.02, 10.627, 6.646], [2.528, 8.254, 0.512], [4.845, 5.629, 4.861], [9.33, 7.668, 4.095], [9.383, 1.563, 5.134], [2.023, 3.399, 8.962], [0.07, 7.374, 0.465], [4.331, 4.755, 10.484], [4.864, 0.599, 6.213], [6.915, 7.689, 6.86], [4.412, 8.031, 6.577], [8.178, 10.03, 5.257], [9.438, 7.922, 6.795], [2.672, 1.222, 7.618], [0.203, 3.706, 0.005], [8.455, 0.482, 2.867], [1.158, 8.345, 8.947], [9.914, 9.6, 1.534], [5.756, 6.426, 2.312], [1.616, 5.112, 1.714], [3.341, 7.981, 4.017]], "Si": [[8.381, 10.082, 1.737], [1.193, 4.739, 3.252], [4.682, 3.499, 0.877], [2.022, 2.735, 7.467], [0.08, 1.268, 5.854], [8.175, 0.716, 4.464], [6.18, 2.603, 9.303], [5.152, 5.309, 9.096], [5.219, 1.683, 5.035], [4.209, 0.707, 7.704], [8.848, 4.696, 2.751], [1.405, 7.518, 10.315]], "Ta": [[10.007, 7.791, 2.177], [2.024, 4.305, 10.666], [8.084, 8.192, 5.438], [0.148, 8.93, 7.422], [3.06, 8.865, 2.213], [8.212, 0.047, 9.419], [2.255, 1.607, 3.276], [10.062, 2.417, 0.985], [5.516, 8.411, 8.04]]}}, "structure_relaxed_by_dft": {"cubic_cell_side_angstrom": 10.748, "positions_angstrom": {"Al": [[5.841, 5.055, 3.38], [4.733, 7.373, 5.018], [6.222, 8.002, 2.597], [4.28, 4.41, 6.138], [1.612, 7.514, 4.565]], "O": [[4.086, 1.509, 3.899], [9.052, 6.16, 1.992], [0.653, 1.742, 2.101], [1.014, 8.186, 3.002], [1.393, 5.845, 4.308], [9.424, 1.182, 10.717], [5.75, 2.522, 0.113], [7.533, 1.8, 8.912], [5.155, 3.832, 2.335], [1.927, 6.024, 9.912], [4.988, 1.929, 8.465], [10.332, 4.268, 3.229], [6.301, 8.048, 4.417], [2.779, 3.556, 6.335], [8.549, 3.515, 1.649], [3.134, 2.922, 0.895], [5.375, 3.19, 5.575], [7.504, 10.323, 0.387], [5.448, 6.919, 9.258], [4.419, 9.975, 8.363], [7.572, 4.794, 3.75], [6.968, 9.702, 8.548], [6.734, 1.359, 4.46], [2.113, 3.461, 3.574], [1.304, 1.083, 4.689], [1.236, 8.185, 6.109], [9.712, 10.043, 8.762], [2.564, 10.604, 2.333], [4.882, 9.037, 2.086], [4.381, 5.172, 7.698], [0.516, 2.401, 6.883], [7.824, 8.662, 2.29], [6.373, 4.231, 9.029], [0.056, 10.587, 6.499], [2.552, 8.213, 0.544], [4.806, 5.61, 4.857], [9.349, 7.63, 4.179], [9.436, 1.573, 5.046], [2.072, 3.393, 8.922], [0.103, 7.353, 0.558], [4.3, 4.736, 10.473], [4.921, 0.605, 6.201], [6.923, 7.682, 6.879], [4.405, 7.975, 6.612], [8.16, 10.063, 5.165], [9.397, 8.067, 6.87], [2.703, 1.177, 7.605], [0.22, 3.612, 10.732], [8.462, 0.552, 2.781], [1.082, 8.32, 9.003], [9.901, 9.585, 1.506], [5.734, 6.425, 2.339], [1.625, 5.087, 1.67], [3.309, 7.966, 4.039]], "Si": [[8.377, 10.083, 1.707], [1.175, 4.73, 3.198], [4.688, 3.487, 0.872], [2.049, 2.689, 7.444], [0.114, 1.277, 5.803], [8.196, 0.759, 4.386], [6.188, 2.626, 9.288], [5.124, 5.301, 9.084], [5.254, 1.705, 5.039], [4.255, 0.695, 7.689], [8.806, 4.731, 2.738], [1.406, 7.496, 10.357]], "Ta": [[10.01, 7.805, 2.212], [2.021, 4.27, 10.633], [8.087, 8.234, 5.429], [0.155, 8.962, 7.438], [3.064, 8.861, 2.242], [8.192, 0.071, 9.42], [2.294, 1.639, 3.235], [10.024, 2.461, 1.083], [5.551, 8.387, 8.017]]}}, "run_times": ["a learned potential's quench at 7 K/ps in LAMMPS, 4 melts to a run, 4 runs (400 to 401 atoms): 4,113 to 4,264 s each on 4 vCPUs (AMD EPYC).", "a learned potential's quench of 6 small cells in LAMMPS (79 atoms): 195 s on 4 vCPUs (AMD EPYC).", "r²SCAN relaxation, 6 runs (77 to 80 atoms): 37 to 75 s each on 16 vCPUs (AMD EPYC).", "r²SCAN single point, 6 runs (77 to 80 atoms): 9 to 37 s each on 16 vCPUs (AMD EPYC, Intel Xeon).", "HSE06 single point, 6 runs (77 to 80 atoms): 13 to 60 s each on 16 vCPUs (AMD EPYC, Intel Xeon)."]}